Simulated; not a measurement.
{"formula": "Ta4SiSe8", "space_group": "F-43m", "property": "orbital make-up of the electronic states", "method": {"name": "r²SCAN, with Löwdin's projections of the states", "program": "our DFT code", "known_error": "In our tests on 61 crystals, our DFT code and VASP agreed within 0.05 eV on a centre and 1 point on a share nine times in ten, but another choice of orbitals often changes a share by 10 to 60% of itself, and typically moves a centre by 0.1 eV, or by 0.3 for an early metal's d and 0.7 for a metal's p."}, "notes": ["Our DFT code projects the states on free atoms' orbitals, made orthogonal by Löwdin's method, and our own script averages over energy, so counts and shares are approximate.", "A shell's centre is the mean energy of the middle 80% of its filled states, over all its element's atoms, and its marks are the means around their 10% and 90% points. Its count includes its share of the bonds, so a formally empty shell has one too.", "Energies are from the Fermi level, and states are counted down to −17 eV. A shell may have gaps between its marks, so its centre is a mean and needn't be a level. Weight in a distant band can pull a mark far out, and the centre too.", "Densities of states are of both spins, and are converged to about 5%, except beside narrow peaks and in dips. Those at the Fermi level are averaged over about 0.1 eV, so beside a steep edge they take in its tail.", "The rest of the states lies in shells that aren't named, such as most elements' outer s, or in no orbital, as between the atoms. Most metals' empty p shells aren't projected on, so their neighbours' counts and shares take in part of that weight.", "These states are calculated without spin–orbit coupling, which would split Se 4p and Ta 5d."], "structure": {"cell": {"a": 10.399}, "sites": [["Ta", "16e", 0.3988, 0.3988, 0.3988], ["Si", "4a", 0, 0, 0], ["Se", "16e", 0.1327, 0.1327, 0.1327], ["Se", "16e", 0.6362, 0.6362, 0.6362]], "relaxed_in": "r²SCAN", "starting_structure": "a guess, made by putting other elements into a structure that a learned potential had relaxed, and scaling its cell"}, "values": {"filled_shells": {"Ta 5d": {"electrons_per_atom": 4.0, "centre_eV": -3.18, "lower_mark_eV": null, "upper_mark_eV": -0.5}, "Si 3p": {"electrons_per_atom": 2.2, "centre_eV": null, "lower_mark_eV": null, "upper_mark_eV": -2.2}, "Se 4p": {"electrons_per_atom": 4.4, "centre_eV": -4.24, "lower_mark_eV": -6.5, "upper_mark_eV": -2.5}}, "states_at_the_fermi_level_per_eV_per_atom": 0.64, "mean_states_per_eV_per_atom_in_ranges_from_the_fermi_level": {"−1.5 to 0 eV": 0.31, "−0.3 to 0 eV": 0.47, "0 to 0.3 eV": 0.91, "0 to 1.5 eV": 0.31}, "shares_at_the_fermi_level_percent": {"Ta 5d": 69, "Se 4p": 14, "Si 3p": 6, "the rest": 11}, "states_at_the_fermi_level_per_eV_per_atom_of_its_element": {"Ta 5d": 1.43, "Si 3p": 0.47, "Se 4p": 0.15}}, "ground_state": {"method": "r²SCAN", "program": "our DFT code", "energy_above_hull_meV_per_atom": 130, "magnetic_order": "none"}, "notes_on_the_results": {"notes": ["Part of Si 3p lies far down, among the s bands, which pull its lower mark down to −14.5 eV, and can pull its centre too, which comes out at −6.75 eV, so neither is given as a value.", "Part of Ta 5d lies far down, among the s bands, which pull its lower mark down to −8.6 eV, so that isn't given as a value.", "Within 1.5 eV of the Fermi level the density of states, per eV and atom and averaged over about 0.1 eV, is highest (1.10) at +0.20 eV. It stays above half of that from −0.13 to +0.38 eV. Unaveraged, it is under 0.002, as in a gap or a very light band, from about −1.56 to −1.31 eV."]}, "run_times": {"this_property": ["Our DFT code, r²SCAN single point with density of states (13 atoms, 6×6×6 k-mesh, 11×11×11 k-mesh for the density of states): 22 s on 16 vCPUs (AMD EPYC)."]}}